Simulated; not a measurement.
{"film": "amorphous In–Ga oxide (In:Ga = 1:5)", "defect": "an oxygen vacancy", "series": "Oxygen vacancies in amorphous In–Ga oxide (In:Ga = 1:5), from site to site", "method": "Plane-wave PAW DFT in our DFT code, at the one k-point (¼, ¼, ¼) and at the film's own fixed lattice. r²SCAN found the structures, with the middle of a smooth cutoff at 330 eV in the searches and then at 540 eV. HSE06, DD-PBE0 and HISS are single points at those structures, at 510 eV. DD-PBE0 has 1/ε∞ = 0.298 of exact exchange, by the film's calculated ε∞, and HISS is a double range-separated hybrid. An even number of electrons was relaxed without spin, and then tested for a lower magnetic state in r²SCAN, but in the hybrids only at saddles with a narrow gap. \"HSE06, relaxed\" is no single point, but has each structure converged again in HSE06. At each charge DFT relaxed starting structures about the site, and for a full shell that stayed there a learned potential proposed more. The lowest form at the site was taken, which needn't be the lowest in the cell. Where hops were searched, it then settled, step by step, into any lower minimum that it reaches with its electrons kept, either over less than 0.2 eV or, if that minimum is no hop away, by a way no higher than its lowest hop. Values are for the settled form unless they say otherwise. A vacancy lies at that O site of the perfect film which is left over when all O are matched to those by the least movement, so it can move while trapped electrons stay on some of the same metals. An ionised one often settles at another site, and its main level then includes that move. Annealing, which wasn't done, would let an ionised one find lower sites and the glass close up further about it, and so raise its levels. A hop moves an O or H by over 1.5 Å to another site, or changes what an H is bonded to. It keeps any trapped electrons at every minimum and saddle on its way, and in r²SCAN has a barrier back of at least 0.15 eV. Its barrier is r²SCAN's highest saddle over the start, with no zero-point energy or correction for images. Where it has several, those within 0.1 eV of that one were tested too, and some lower ones, as where its prefactor is large. Its rate adds the waiting time over any of them that lengthens the wait by a quarter or more in some method. An untested one may still be the slowest. A rate is along that one way, and counts no time in any minimum but the start. A hop's end may fall further. A single hop may be undone, so these aren't the activation energies of diffusion. Climbing-image nudged elastic bands (NEBs) ran towards the likeliest neighbouring minima. A saddle was sought at each hump, and any that converged was relaxed down both sides, until saddles, or NEBs with no hump, joined the two ends, or a few rounds had run. The lowest hops found are given, with each sort of end in turn. Rates are from harmonic transition-state theory with quantum modes and no thermal expansion, times Skodje and Truhlar's tunnelling factor for a parabolic barrier. A prefactor is one saddle's rate divided by exp(−barrier/kT), so it includes the zero-point energy, which the barrier leaves out. Every method's rate has r²SCAN's prefactor, in which any other mode within 15 cm⁻¹ of zero counts as 15. The modes are the whole cell's, at the lower cutoff. Structures and charges are r²SCAN's. In, Ga and Zn count as bonded to O within 2.65, 2.35 and 2.5 Å, and to H within 2.45, 2.2 and 2.25. A bond to O is broken or made if it passes that by 0.15 Å on both sides. Coordinates are in Å from the O, the vacant site, the H or the middle of two H.", "film's_making": "The film is modelled by 8 cubic, periodic and stoichiometric cells of 180 atoms, with no surface and no hydrogen of their own. A learned potential cooled each from a melt, at 10 K/ps from 1,900 to 700 K, at no pressure. r²SCAN relaxed the cells to zero pressure, though a cube keeps a shear stress of about 1 GPa, and aged them: it put a vacancy (neutral, and +2) or a proton at each O, or a hydride beside each metal atom, relaxed, undid that and relaxed again, and kept any form that was over 0.04 eV lower with no O–O or metal–metal bond. A wider search can still find lower ones. A sputtered or ALD film isn't made so, and its structure may differ.", "known_errors": "At 34 sites r²SCAN's search was repeated with twice the effort and another seed. Of their 50 lowest barriers, 37 stayed within 0.05 eV. The rest moved by a median of 24%, and three several-fold, mostly as the defect began in another form. At the full cutoff and with opposite finite differences, 12 hops' r²SCAN prefactors moved by 0.08 of a decade (root mean square; 20%), but the harmonic approximation itself wasn't tested. Converged again in cells eight times as large, in r²SCAN at the lower cutoff, 61 barriers moved by 0.10 eV (root mean square; 12% of their mean), and most where the defect rearranges the film widely. Nine more had saddles whose filled level lay over r²SCAN's conduction edge or within 0.3 eV of it, and at least four of those ionised. Even with their electrons kept at the defect, the nine fell by 25% on average (17% in HSE06 at those structures), and two by over 75%. At the same structures, 31 r²SCAN barriers differed in VASP by 0.05 eV (root mean square; 6%). Against the RPA at the same structures, 36 barriers of defects with H were on average 12% lower in r²SCAN, and 7 to 8% in HSE06 and DD-PBE0, while HISS's scattered by 12%. For 24 of bare vacancies, the root mean square difference was 5% in HSE06 and DD-PBE0, 10% in r²SCAN and 14% in HISS. ", "lab_check": "We found no measured barrier or rate that is known to be this defect's, so these values are unchecked. Models of films' anneals and transistors' drift that were built on like calculations have missed their tests against measurements.", "cell": {"atoms": "In12 Ga60 O108", "side_Å": 13.13, "film's_density_g/cm³": 5.5}, "site": "cell 6, site 141 (InGa2), an O that was chosen at random, apart from its cell's others", "charges": [{"charge": "+2", "start": {"vacant_O_site_in_the_perfect_film": {"its_metals_(and_how_many_O_each_has)": "Ga at 1.84 Å (5 O), Ga at 1.87 Å (4 O), In at 2.09 Å (5 O)", "Bader_charge_e": -1.3, "electron's_potential_energy_over_the_mean_at_O_eV": -0.05}}, "search": "11 relaxations at neighbouring places, 33 NEBs and 27 saddles", "hops": [{"hop": "the vacancy moves", "saddles_on_the_way": 1, "film's_change": {"furthest_move": "O by 2.42 Å", "move_over_0.5_Å": "7 O and 3 Ga", "bonds_broken": "5 Ga–O", "bonds_made": "4 Ga–O"}, "saddle": {"its_unstable_mode_moves_most": "O", "moving_O's_metals": "Ga at 1.85 Å (4 O), In at 2.01 Å (6 O)", "atoms_within_3.5_Å_of_the_moving_O_xyz": "O 0.00 0.00 0.00; Ga 0.41 1.26 1.29; In -1.01 0.91 -1.48; O 0.73 2.25 -0.86; O -0.51 0.08 2.51; Ga -2.06 -0.35 1.64; O -2.84 -0.10 -0.15; Ga 2.26 1.15 -1.32; O 2.94 -0.42 -0.49; O -1.64 -2.66 -0.11; O 2.16 1.75 1.65; O -1.48 -0.58 -2.98; Ga 2.46 -2.16 -0.94; O 1.23 -3.22 -0.19; O -0.44 2.79 2.00", "imaginary_wavenumber_cm⁻¹": 145}, "end": {"metals_about_the_emptied_site": "Ga2"}, "end_over_the_start_eV": {"r²SCAN": -2.56, "HSE06": -2.7, "DD-PBE0": -2.74, "HISS": -2.9, "HSE06, relaxed": -2.69}, "barrier_eV": {"r²SCAN": 0.41, "HSE06": 0.44, "DD-PBE0": 0.47, "HISS": 0.52, "HSE06, relaxed": 0.44}, "barrier's_range_across_methods": {"eV": 0.12, "percent_of_their_mean": 26}, "zero-point_change_eV": -0.04, "rates": {"100 °C": {"prefactor_THz": 32.0, "log10_of_the_rate_per_second": {"r²SCAN": 8.0, "HSE06": 7.5, "DD-PBE0": 7.1, "HISS": 6.4, "HSE06, relaxed": 7.5}, "range_in_decades": 1.6}, "250 °C": {"prefactor_THz": 29.0, "log10_of_the_rate_per_second": {"r²SCAN": 9.5, "HSE06": 9.2, "DD-PBE0": 8.9, "HISS": 8.4, "HSE06, relaxed": 9.2}, "range_in_decades": 1.1}, "400 °C": {"prefactor_THz": 27.0, "log10_of_the_rate_per_second": {"r²SCAN": 10.4, "HSE06": 10.1, "DD-PBE0": 9.9, "HISS": 9.5, "HSE06, relaxed": 10.1}, "range_in_decades": 0.9}}}, {"hop": "the vacancy moves", "saddles_on_the_way": 3, "film's_change": {"furthest_move": "O by 1.73 Å", "move_over_0.5_Å": "12 O, 1 In and 4 Ga", "bonds_broken": "5 In–O and 5 Ga–O", "bonds_made": "2 In–O and 4 Ga–O"}, "saddle": {"its_unstable_mode_moves_most": "O", "moving_O's_metals": "Ga at 1.84 Å (4 O), Ga at 1.94 Å (5 O)", "atoms_within_3.5_Å_of_the_moving_O_xyz": "O 0.00 0.00 0.00; Ga -0.12 -1.81 -0.25; Ga -0.64 1.55 -0.97; Ga 2.19 -0.60 0.89; O 1.78 -2.16 -0.06; O 0.27 2.99 -0.18; O 0.55 1.76 -2.45; O 0.01 -2.36 -2.00; O -2.22 2.17 0.20; O -1.30 -2.89 0.60; O -0.32 2.12 2.53; O 3.29 0.46 -0.09; Ga -2.04 1.80 2.04; O -2.89 0.16 1.89", "imaginary_wavenumber_cm⁻¹": 111}, "end": {"metals_about_the_emptied_site": "Ga2"}, "end_over_the_start_eV": {"r²SCAN": -0.35, "HSE06": -0.41, "DD-PBE0": -0.41, "HISS": -0.39, "HSE06, relaxed": -0.41}, "barrier_eV": {"r²SCAN": 0.88, "HSE06": 0.88, "DD-PBE0": 0.94, "HISS": 1.05, "HSE06, relaxed": 0.87}, "barrier's_range_across_methods": {"eV": 0.18, "percent_of_their_mean": 19}, "zero-point_change_eV": -0.02, "other_saddles_that_slow_it": [{"over_r²SCAN's_highest_eV": {"r²SCAN": -0.07, "HSE06": -0.02, "DD-PBE0": -0.01, "HISS": 0.04}, "imaginary_wavenumber_cm⁻¹": 73, "zero-point_change_eV": -0.04, "prefactor_THz": {"100 °C": 8.5, "250 °C": 7.1, "400 °C": 6.6}}], "rates": {"100 °C": {"prefactor_THz": 15.0, "log10_of_the_rate_per_second": {"r²SCAN": 1.2, "HSE06": 1.0, "DD-PBE0": 0.2, "HISS": -1.8, "HSE06, relaxed": 1.1}, "range_in_decades": 3.0}, "250 °C": {"prefactor_THz": 14.0, "log10_of_the_rate_per_second": {"r²SCAN": 4.5, "HSE06": 4.3, "DD-PBE0": 3.7, "HISS": 2.3, "HSE06, relaxed": 4.4}, "range_in_decades": 2.2}, "400 °C": {"prefactor_THz": 14.0, "log10_of_the_rate_per_second": {"r²SCAN": 6.4, "HSE06": 6.2, "DD-PBE0": 5.7, "HISS": 4.6, "HSE06, relaxed": 6.2}, "range_in_decades": 1.7}}, "notes": ["Its rates count the other saddle given too, while the barrier and the prefactor beside them are those of r²SCAN's highest alone. A height over it is from single points at both saddles, as the search left them, with spin tested only at a narrow gap. Relaxed HSE06 takes HSE06's."]}, {"hop": "the vacancy moves", "saddles_on_the_way": 4, "film's_change": {"furthest_move": "O by 2.62 Å", "move_over_0.5_Å": "3 O, 1 In and 3 Ga", "bonds_broken": "3 In–O and 3 Ga–O", "bonds_made": "1 In–O and 6 Ga–O"}, "saddle": {"its_unstable_mode_moves_most": "O", "moving_O's_metals": "Ga at 1.79 Å (4 O), Ga at 1.82 Å (4 O), In at 2.03 Å (5 O)", "atoms_within_3.5_Å_of_the_moving_O_xyz": "O 0.00 0.00 0.00; Ga 1.54 0.90 0.20; Ga -0.88 -0.56 1.50; In 0.00 -0.93 -1.81; O 1.81 0.12 -1.68; O 0.55 -0.18 2.50; O -2.06 -0.62 -1.45; O 0.89 2.49 0.99; O -2.35 0.51 1.64; O -0.46 -2.88 -1.13; O -1.40 -2.33 1.56", "imaginary_wavenumber_cm⁻¹": 109}, "end": {"metals_about_the_emptied_site": "Ga3"}, "end_over_the_start_eV": {"r²SCAN": -1.01, "HSE06": -1.06, "DD-PBE0": -1.03, "HISS": -0.99, "HSE06, relaxed": -1.05}, "barrier_eV": {"r²SCAN": 0.95, "HSE06": 1.01, "DD-PBE0": 1.1, "HISS": 1.29, "HSE06, relaxed": 1.01}, "barrier's_range_across_methods": {"eV": 0.34, "percent_of_their_mean": 32}, "zero-point_change_eV": -0.07, "rates": {"100 °C": {"prefactor_THz": 24.0, "log10_of_the_rate_per_second": {"r²SCAN": 0.6, "HSE06": -0.3, "DD-PBE0": -1.5, "HISS": -4.0, "HSE06, relaxed": -0.3}, "range_in_decades": 4.6}, "250 °C": {"prefactor_THz": 18.0, "log10_of_the_rate_per_second": {"r²SCAN": 4.1, "HSE06": 3.5, "DD-PBE0": 2.6, "HISS": 0.8, "HSE06, relaxed": 3.5}, "range_in_decades": 3.3}, "400 °C": {"prefactor_THz": 15.0, "log10_of_the_rate_per_second": {"r²SCAN": 6.1, "HSE06": 5.6, "DD-PBE0": 5.0, "HISS": 3.5, "HSE06, relaxed": 5.6}, "range_in_decades": 2.5}}}]}, {"charge": "0", "start": {"vacant_O_site_in_the_perfect_film": {"its_metals_(and_how_many_O_each_has)": "Ga at 1.84 Å (5 O), Ga at 1.87 Å (4 O), In at 2.09 Å (5 O)", "Bader_charge_e": -1.3, "electron's_potential_energy_over_the_mean_at_O_eV": -0.05}, "trapped_electrons": {"of_the_highest_filled_level": "Ga with 4 O has 20% (and gains 0.58 e), In with 4 O has 20% (and gains 0.54 e)", "closest_of_those_metals": "Ga–In at 2.86 Å, against 3.27 in the perfect film"}}, "search": "12 relaxations at neighbouring places, 55 NEBs and 61 saddles", "ionising": "It can give electrons to the conduction band. In r²SCAN the lowest such way found has its top 0.93 eV over the start. That is only an upper bound, and has no rate, since the band lies well over its true edge at this k-point. That way is lower than any hop that was found at this charge, so in r²SCAN it would probably ionise first.", "hops": [{"hop": "the vacancy moves", "saddles_on_the_way": 2, "film's_change": {"furthest_move": "O by 2.16 Å", "move_over_0.5_Å": "8 O, 1 In and 2 Ga", "bonds_broken": "3 In–O and 4 Ga–O", "bonds_made": "5 In–O and 2 Ga–O"}, "saddle": {"its_unstable_mode_moves_most": "O", "moving_O's_metals": "Ga at 1.83 Å (4 O), Ga at 1.92 Å (5 O)", "atoms_within_3.5_Å_of_the_moving_O_xyz": "O 0.00 0.00 0.00; Ga -0.03 -1.80 -0.32; Ga -0.63 1.48 -1.05; Ga 2.15 -0.55 0.95; O 1.87 -2.19 -0.08; O 0.34 2.93 -0.28; O 0.59 1.69 -2.54; O 0.12 -2.31 -2.08; O -2.16 2.27 0.15; O -1.15 -2.97 0.53; O -0.26 2.13 2.46; In -3.27 -0.28 -0.11; Ga -1.99 1.82 1.97; O -2.83 0.19 1.85; O 3.43 0.41 -0.04", "imaginary_wavenumber_cm⁻¹": 246}, "end": {"trapped_electrons": {"of_the_highest_filled_level": "Ga with 3 O has 19% (and gains 0.65 e), Ga with 3 O has 17% (and gains 0.55 e)", "closest_of_those_metals": "Ga–Ga at 2.46 Å, against 3.02 in the perfect film"}, "metals_about_the_emptied_site": "Ga2"}, "end_over_the_start_eV": {"r²SCAN": -0.78, "HSE06": -0.76, "DD-PBE0": -0.79, "HISS": -0.92, "HSE06, relaxed": -0.75}, "barrier_eV": {"r²SCAN": 1.45, "HSE06": 1.87, "DD-PBE0": 2.14, "HISS": 2.48, "HSE06, relaxed": 1.86}, "barrier's_range_across_methods": {"eV": 1.03, "percent_of_their_mean": 52}, "zero-point_change_eV": -0.13, "rates": {"100 °C": {"prefactor_THz": 3000.0, "log10_of_the_rate_per_second": {"HSE06": -9.8, "DD-PBE0": -13.4, "HISS": -18.0, "HSE06, relaxed": -9.7}, "range_in_decades": 8.3}, "250 °C": {"prefactor_THz": 1800.0, "log10_of_the_rate_per_second": {"HSE06": -2.8, "DD-PBE0": -5.4, "HISS": -8.6, "HSE06, relaxed": -2.7}, "range_in_decades": 5.9}, "400 °C": {"prefactor_THz": 1400.0, "log10_of_the_rate_per_second": {"HSE06": 1.2, "DD-PBE0": -0.9, "HISS": -3.4, "HSE06, relaxed": 1.2}, "range_in_decades": 4.6}}, "notes": ["At the saddle, in r²SCAN, the highest filled level lies over the conduction edge or within 0.3 eV of it, so in a larger cell the band may take its electrons.", "At the saddle, in DD-PBE0 and HISS, two electrons are unpaired, though the structure was found without spin.", "At the saddle, the program warns of gap_may_close in HSE06.", "Its prefactor is unusually large, as the modes are much softer at the saddle. The harmonic rate may be too high, or another of its saddles may limit it."]}], "notes": ["Its first way out only rearranged the O about it, while its electrons stayed on the same two metals. The search went on past such minima, and counted them as its own site."]}], "note_on_the_runs": "A run of rough relaxations has up to four, with the time of all and the steps of the longest.", "run_times": ["rough r²SCAN relaxations of a search, in our DFT code, 6 runs (179 atoms): 472 to 1,050 s each on 4 vCPUs (AMD EPYC, Intel Xeon).", "rough r²SCAN bands, with their saddles and descents, in our DFT code, 60 runs (179 atoms): 223 to 4,577 s each on 4 vCPUs (AMD EPYC, Intel Xeon).", "r²SCAN saddle search and single point, in our DFT code, 4 runs (179 atoms): 14 to 26 s each on one H100.", "single points in HSE06, DD-PBE0, HISS, with the search for lower states, in our DFT code, 8 runs (179 atoms): 39 to 314 s each on one H100.", "HSE06 saddle search and single point, in our DFT code, 4 runs (179 atoms): 28 to 34 s each on one H100.", "r²SCAN relaxation and single point, in our DFT code, 3 runs (179 atoms): 13 to 20 s each on one H100.", "HSE06 relaxation and single point, in our DFT code, 4 runs (179 atoms): 21 to 28 s each on one H100.", "the whole cell's rough r²SCAN force constants, by finite differences, in our DFT code, 9 runs (179 atoms): 181 to 247 s each on one H100.", "rough r²SCAN bands, with their saddles and descents, in our DFT code, 28 runs (179 atoms): 444 to 4,382 s each on 8 vCPUs (AMD EPYC, Intel Xeon).", "r²SCAN saddle search and single point, in our DFT code (179 atoms): 1,396 s on 8 vCPUs (Intel Xeon).", "r²SCAN relaxation and single point, in our DFT code (179 atoms): 524 s on 8 vCPUs (Intel Xeon).", "single points in r²SCAN, HSE06, DD-PBE0, HISS, with the search for lower states, in our DFT code, 5 runs (179 atoms): 42 to 48 s each on one H100."]}